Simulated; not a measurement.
{"material": "Fd-3m La₂Zr₂O₇(110) on Pm-3m PbTiO₃(110)", "family": "junctions of semiconductors and insulators", "design": {"substrate": "PbTiO3 Pm-3m", "film": "La2Zr2O7", "fit": 1}, "method": "One abrupt interface between two stoichiometric slabs in vacuum, at 0 K, with the film strained to the substrate. Indices are on the axes of each space group's standard setting. Each crystal was relaxed beforehand in r²SCAN+rVV10 in VASP. The learned potential PET-MAD ranked its faces and endings, and with D3 chose the arrangement, and but for magnetic metals and some other magnets set the film's thinning and inner displacements and each slab's far face, which DFT holds as they are. r²SCAN+rVV10 in our DFT code (PAW, 480 eV, dipole correction) relaxed up to 6 Å on each side of the interface, and the same atoms of each slab alone, for up to three pairs of endings. The values are those of the pair with the highest work of separation less the cost of its two cuts, which is the potential's less what the bare slabs gain in DFT. That pair's bare substrate is then looked up in a table, made once beforehand, of the slabs that this library's calculations relaxed for the same cut of that face. The lowest in the same cell and on the same k-mesh is taken, unless one on another mesh, or in a smaller cell that tiles this one, is clearly lower. Any with more paired anions is passed over. The table's slab is run as it stands, in this cell and on this k-mesh, and here it's 0.13 J/m² lower than the search's own. So the work of separation, the substrate's bare levels and the dipole are that slab's. The bare film is the search's own, and may not be its lowest. The field that carries the joined cell's band edges to the interface is still fitted with the search's own slab. Band edges are those of the unstrained bulk crystals in HSE06, plus any spin–orbit shift, lined up by the atoms' potentials in each slab's middle, and followed to the interface along any field there. The spin–orbit shifts of PbTiO₃ are HSE06's own, on that build. They're how far the whole zone's edges move, against the mean potential, when the coupling is turned on. The spin–orbit shifts of La₂Zr₂O₇ are from r²SCAN in VASP.", "check_against_measurements": {"summary": "The valence offsets were compared with published measurements on 103 pairs, whatever face was measured, and the conduction offsets on 40, many of them derived from measured gaps. They were 0.91 and 0.93 eV off (root mean square). Half of the valence offsets were within 0.38 eV, but 19 missed by over 1 eV, and the worst by 3.9 eV. Sorted afterwards, those with a face that is said to be made neutral by a partly filled plane, or with a warning of a field, did no better than predicting no change, and those with a gap of over 6 eV were about 1.2 eV off. The work and the dipole are unchecked. About a fifth of the library was added after this comparison: most of its magnets, ordered alloys and semimetals, every crystal of over 24 atoms, and those with Pr, Nd or a noble gas.", "properties": {"valence offset": {"bar": "missed, with a mean error in a change of 0.92 eV, against a bar of 0.35 and 1.76 for predicting no change", "least_change_taken_as_resolved": "0.95 eV"}, "conduction offset": {"bar": "missed, with a mean error in a change of 0.70 eV, against a bar of 0.35 and 1.42 for predicting no change", "least_change_taken_as_resolved": "0.95 eV"}}}, "known_limit": "Our DFT code often warns that a k-mesh, which is shifted off Γ, lacks the crystal's symmetry. For 107 bulk crystals with that warning, the HSE06 gaps were within 0.1 eV of VASP's. Its effect on the slabs is untested.", "warnings": ["Nothing tests how far the two crystals would react in time, or whether this interface could be grown. Other faces, endings or oxygen contents can give very different values."], "caution": "Some of these results are doubtful; see the notes after them.", "substrate": {"formula": "PbTiO3", "space_group": "Pm-3m", "lattice_lengths_A": [3.93, 3.93, 3.93], "face": "(110)", "cells_in_the_ending": 1, "outer_planes_before_relaxing": "O, PbTiO at 1.4 Å, O₂ at 2.8 Å (the cut goes through a plane of O₂, and leaves it partly filled, with O)", "on_the_relaxed_bare_face": "each element's outermost atom lies at a depth of 0.0 Å for Pb, 0.6 Å for O and 2.1 Å for Ti", "hse06_gap_eV": 2.69, "r2scan_rvv10_gap_without_spin_orbit_coupling_eV": 1.91, "spin_orbit_coupling_included": true, "bare_ionisation_energy_eV": null, "bare_electron_affinity_eV": null}, "film": {"formula": "La2Zr2O7", "space_group": "Fd-3m", "lattice_lengths_A": [10.784, 10.784, 10.784], "face": "(110)", "cells_in_the_ending": 1, "outer_planes_before_relaxing": "O₂, LaZr at 0.3 Å, O₂ at 0.7 Å, La₂Zr₂O₆ at 2.2 Å (the cut goes through a plane of O₄, and leaves it partly filled, with O₂)", "on_the_relaxed_bare_face": "each element's outermost atom lies at a depth of 0.0 Å for O, 0.4 Å for La and 0.7 Å for Zr", "note": "The lattice lengths are the unstrained crystal's, and the bare levels the strained film's.", "hse06_gap_eV": 5.55, "r2scan_rvv10_gap_without_spin_orbit_coupling_eV": 4.49, "spin_orbit_coupling_included": true, "bare_ionisation_energy_eV": 6.49, "bare_electron_affinity_eV": 0.95}, "fit": "1 cell of La₂Zr₂O₇(110) on 4 of PbTiO₃(110), with [1-10] along [001], in 87.4 Å² and 250 atoms; the film is strained by +3.1% and +3.1% in the plane and −1.8% along its normal", "values": {"valence_offset_eV": -0.78, "conduction_offset_eV": 2.07, "work_of_separation_J_per_m2": 1.02, "shortest_distance_across_A": 1.91, "interface_dipole_eV": null, "alignment": "straddling (type I), with the lower conduction edge in PbTiO₃ and the higher valence edge in PbTiO₃"}, "standard_errors": {}, "definitions": {"valence_offset_eV": "The film's valence edge less the substrate's.", "conduction_offset_eV": "The film's conduction edge less the substrate's.", "work_of_separation_J_per_m2": "The energy to part the interface into two relaxed slabs, with the film still strained.", "shortest_distance_across_A": "The shortest distance between an atom of the substrate and one of the film.", "interface_dipole_eV": "How far joining raises the film's levels against the substrate's, from where a common vacuum level puts them."}, "search": ["the learned potential PET-MAD, with D3's dispersion, relaxed 32 placings, and has a work of separation of 1.21 J/m² for this one, against its own bare slabs", "PbTiO₃ ends, before relaxing and in one cell of its face, in O, PbTiO at 1.4 Å, O₂ at 2.8 Å (the cut goes through a plane of O₂, and leaves it partly filled, with O)", "La₂Zr₂O₇ ends, before relaxing and in one cell of its face, in O₂, LaZr at 0.3 Å, O₂ at 0.7 Å, La₂Zr₂O₆ at 2.2 Å (the cut goes through a plane of O₄, and leaves it partly filled, with O₂)"], "other_endings": [], "bonding": "shortest distance across 1.91 Å (O–Ti, the film's atom first); contacts within 1.17 times their covalent radii and 0.7 Å of both atoms' shortest: O–Ti 2.3 per nm² at 1.91–1.92 Å, Zr–O 3.4 per nm² at 2.25–2.41 Å, O–Pb 2.3 per nm² at 2.30–2.32 Å, La–O 5.7 per nm² at 2.52–2.85 Å", "structure": {"cell_A": [[7.859, 0.0, 0.0], [0.0, 11.115, 0.0], [0.0, 0.0, 53.76]], "symbols": "O Pb Ti O O O Pb Ti O O O Pb Ti O O O Pb Ti O O O Pb Ti O O O Pb Ti O O O Pb Ti O O O Pb Ti O O O Pb Ti O O O Pb Ti O O O Pb Ti O O O Pb Ti O O O Pb Ti O O O Pb Ti O O O Pb Ti O O O Pb Ti O O O Pb Ti O O O Pb Ti O O O Pb Ti O O O Pb Ti O O O Pb Ti O O O Pb Ti O O O Pb Ti O O O Pb Ti O O O Pb Ti O O O Pb Ti O O O Pb Ti O O O Pb Ti O O O O La Zr O O La La Zr Zr O O O O O O O O O O La La Zr Zr O O O O La La Zr Zr O O O O O O O O O O La La Zr Zr O O O O La La Zr Zr O O O O O O O O O O La La Zr Zr O O O O La La Zr Zr O O O O O O O O O O La La Zr Zr O O O O La La Zr Zr O O O O O O O O La Zr O O", "substrate_atoms": 140, "positions_from_the_learned_potential_A": [[1.98, 3.83, 7.33], [0.02, 10.51, 7.78], [1.98, 2.84, 8.96], [0.01, 2.86, 8.78], [1.97, 1.23, 9.94], [1.96, 4.08, 10.23], [0.04, 3.03, 11.65], [2.05, 0.15, 11.44], [7.85, 11.07, 11.58], [1.96, 4.17, 12.89], [1.96, 1.39, 12.89], [0.0, 0.0, 14.28], [1.96, 2.78, 14.28], [0.0, 2.78, 14.28], [1.96, 1.39, 15.67], [1.96, 4.17, 15.67], [0.0, 2.78, 17.06], [1.96, 0.0, 17.06], [0.0, 0.0, 17.06], [1.96, 4.17, 18.45], [1.96, 1.39, 18.45], [0.0, 0.0, 19.84], [1.96, 2.78, 19.84], [0.0, 2.78, 19.84], [1.9, 1.35, 21.3], [1.99, 4.09, 21.24], [7.83, 2.98, 22.51], [1.95, 0.01, 22.63], [0.03, 10.95, 22.87], [1.99, 4.07, 23.96], [1.97, 1.14, 24.31], [7.83, 0.22, 25.27], [1.94, 2.94, 25.35], [0.01, 2.6, 25.43], [1.98, 4.03, 26.8], [1.98, 9.39, 7.33], [0.02, 4.95, 7.78], [1.98, 8.39, 8.96], [0.01, 8.41, 8.78], [1.97, 6.78, 9.94], [1.96, 9.64, 10.23], [0.04, 8.59, 11.65], [2.05, 5.71, 11.44], [7.85, 5.51, 11.58], [1.96, 9.73, 12.89], [1.96, 6.95, 12.89], [0.0, 5.56, 14.28], [1.96, 8.34, 14.28], [0.0, 8.34, 14.28], [1.96, 6.95, 15.67], [1.96, 9.73, 15.67], [0.0, 8.34, 17.06], [1.96, 5.56, 17.06], [0.0, 5.56, 17.06], [1.96, 9.73, 18.45], [1.96, 6.95, 18.45], [0.0, 5.56, 19.84], [1.96, 8.34, 19.84], [0.0, 8.34, 19.84], [1.96, 6.89, 21.18], [1.97, 9.73, 21.24], [7.71, 8.46, 22.64], [1.94, 5.67, 22.61], [0.01, 5.41, 22.55], [2.27, 9.63, 23.93], [1.9, 6.91, 23.94], [7.78, 5.54, 25.53], [1.88, 8.35, 25.32], [0.01, 8.6, 25.31], [2.26, 9.64, 26.68], [5.91, 3.83, 7.33], [3.95, 10.51, 7.78], [5.91, 2.84, 8.96], [3.94, 2.86, 8.78], [5.9, 1.23, 9.94], [5.89, 4.08, 10.23], [3.97, 3.03, 11.65], [5.98, 0.15, 11.44], [3.92, 11.07, 11.58], [5.89, 4.17, 12.89], [5.89, 1.39, 12.89], [3.93, 0.0, 14.28], [5.89, 2.78, 14.28], [3.93, 2.78, 14.28], [5.89, 1.39, 15.67], [5.89, 4.17, 15.67], [3.93, 2.78, 17.06], [5.89, 0.0, 17.06], [3.93, 0.0, 17.06], [5.89, 4.17, 18.45], [5.89, 1.39, 18.45], [3.93, 0.0, 19.84], [5.89, 2.78, 19.84], [3.93, 2.78, 19.84], [5.98, 1.32, 21.27], [5.89, 4.07, 21.25], [3.89, 3.0, 22.54], [5.81, 0.06, 22.67], [3.95, 0.06, 22.59], [5.89, 4.1, 23.97], [5.93, 1.21, 24.21], [3.83, 0.02, 25.36], [5.83, 2.94, 25.34], [3.94, 2.59, 25.45], [5.94, 4.02, 26.79], [5.91, 9.39, 7.33], [3.95, 4.95, 7.78], [5.91, 8.39, 8.96], [3.94, 8.41, 8.78], [5.9, 6.78, 9.94], [5.89, 9.64, 10.23], [3.97, 8.59, 11.65], [5.98, 5.71, 11.44], [3.92, 5.51, 11.58], [5.89, 9.73, 12.89], [5.89, 6.95, 12.89], [3.93, 5.56, 14.28], [5.89, 8.34, 14.28], [3.93, 8.34, 14.28], [5.89, 6.95, 15.67], [5.89, 9.73, 15.67], [3.93, 8.34, 17.06], [5.89, 5.56, 17.06], [3.93, 5.56, 17.06], [5.89, 9.73, 18.45], [5.89, 6.95, 18.45], [3.93, 5.56, 19.84], [5.89, 8.34, 19.84], [3.93, 8.34, 19.84], [5.92, 6.88, 21.18], [5.93, 9.68, 21.28], [3.91, 8.43, 22.63], [5.86, 5.66, 22.63], [3.94, 5.48, 22.56], [5.68, 9.62, 24.03], [6.0, 6.91, 23.95], [3.87, 5.46, 25.94], [5.79, 8.32, 25.46], [3.93, 7.96, 25.56], [5.57, 9.42, 26.99], [2.3, 6.86, 46.39], [5.67, 6.68, 46.43], [0.43, 8.27, 46.17], [4.12, 7.9, 46.09], [5.55, 9.45, 45.85], [2.5, 9.48, 45.87], [6.04, 5.35, 44.46], [2.09, 5.3, 44.39], [5.97, 10.64, 44.27], [2.22, 10.69, 44.25], [0.18, 6.9, 44.4], [4.08, 4.13, 44.26], [4.1, 0.41, 44.25], [0.17, 10.04, 44.48], [4.09, 7.18, 44.28], [0.15, 3.79, 44.4], [5.74, 9.41, 42.75], [6.45, 1.17, 43.03], [1.72, 1.18, 43.02], [2.45, 9.43, 42.75], [4.12, 2.5, 42.71], [0.13, 7.97, 42.41], [4.08, 7.98, 42.4], [0.14, 2.64, 42.67], [2.45, 6.73, 42.16], [1.74, 3.94, 42.16], [6.42, 3.91, 42.14], [5.71, 6.73, 42.16], [2.12, 10.87, 40.64], [6.05, 10.87, 40.64], [2.12, 5.31, 40.64], [6.05, 5.31, 40.64], [4.09, 1.12, 40.64], [0.16, 9.51, 40.64], [0.16, 6.18, 40.63], [4.09, 4.44, 40.64], [0.16, 1.64, 40.64], [4.08, 8.99, 40.64], [1.77, 3.92, 39.09], [2.47, 6.71, 39.09], [5.7, 6.71, 39.09], [6.4, 3.92, 39.08], [0.16, 8.09, 38.77], [4.09, 2.53, 38.76], [0.15, 2.53, 38.77], [4.09, 8.09, 38.77], [6.4, 1.15, 38.45], [5.7, 9.47, 38.44], [2.47, 9.47, 38.44], [1.77, 1.16, 38.44], [6.05, 5.31, 36.89], [2.12, 5.31, 36.9], [6.05, 10.87, 36.89], [2.12, 10.87, 36.89], [0.16, 6.67, 36.89], [4.08, 3.95, 36.89], [4.08, 0.62, 36.89], [0.16, 10.0, 36.9], [4.09, 7.2, 36.89], [0.15, 3.43, 36.89], [5.7, 9.47, 35.35], [6.4, 1.15, 35.35], [1.77, 1.15, 35.35], [2.47, 9.47, 35.34], [4.09, 2.53, 35.02], [0.16, 8.09, 35.02], [4.08, 8.09, 35.02], [0.16, 2.53, 35.02], [2.47, 6.71, 34.7], [1.77, 3.92, 34.7], [6.4, 3.92, 34.7], [5.7, 6.71, 34.7], [2.12, 10.87, 33.15], [6.05, 10.87, 33.15], [2.12, 5.31, 33.15], [6.05, 5.31, 33.15], [4.09, 1.12, 33.15], [0.16, 9.51, 33.15], [0.16, 6.18, 33.15], [4.09, 4.44, 33.16], [0.16, 1.64, 33.15], [4.08, 8.99, 33.15], [1.65, 3.92, 31.64], [2.55, 6.76, 31.6], [5.6, 6.73, 31.66], [6.37, 3.87, 31.65], [0.24, 7.85, 31.35], [4.06, 2.63, 31.26], [0.09, 2.59, 31.17], [4.13, 8.09, 31.33], [6.16, 1.11, 30.81], [6.02, 9.52, 31.27], [2.38, 9.61, 31.24], [1.68, 1.12, 30.83], [6.01, 4.98, 29.04], [1.95, 4.98, 29.1], [5.81, 10.62, 29.62], [2.04, 10.67, 29.6], [7.83, 6.54, 29.42], [3.98, 3.96, 29.57], [3.9, 0.16, 29.12], [7.8, 10.44, 29.04], [3.91, 6.28, 28.12], [0.07, 3.51, 29.37], [4.78, 8.64, 29.41], [2.08, 8.57, 29.02], [0.0, 8.32, 27.83], [3.65, 8.24, 27.76], [1.7, 7.03, 26.7], [6.31, 6.88, 26.67]], "relaxed_positions_A": [[1.98, 3.83, 7.33], [0.02, 10.51, 7.78], [1.98, 2.84, 8.96], [0.01, 2.86, 8.78], [1.97, 1.23, 9.94], [1.96, 4.08, 10.23], [0.04, 3.03, 11.65], [2.05, 0.15, 11.44], [7.85, 11.07, 11.58], [1.96, 4.17, 12.89], [1.96, 1.39, 12.89], [0.0, 0.0, 14.28], [1.96, 2.78, 14.28], [0.0, 2.78, 14.28], [1.96, 1.39, 15.67], [1.96, 4.17, 15.67], [0.0, 2.78, 17.06], [1.96, 0.0, 17.06], [0.0, 0.0, 17.06], [1.96, 4.17, 18.45], [1.96, 1.39, 18.45], [0.0, 0.0, 19.84], [1.96, 2.78, 19.84], [0.0, 2.78, 19.84], [1.9, 1.36, 21.29], [2.0, 4.09, 21.22], [7.82, 2.95, 22.52], [1.95, 0.01, 22.64], [0.03, 10.95, 22.86], [2.0, 4.07, 23.95], [1.97, 1.15, 24.29], [7.83, 0.21, 25.27], [1.94, 2.95, 25.35], [0.02, 2.6, 25.41], [1.98, 4.04, 26.79], [1.98, 9.39, 7.33], [0.02, 4.95, 7.78], [1.98, 8.39, 8.96], [0.01, 8.41, 8.78], [1.97, 6.78, 9.94], [1.96, 9.64, 10.23], [0.04, 8.59, 11.65], [2.05, 5.71, 11.44], [7.85, 5.51, 11.58], [1.96, 9.73, 12.89], [1.96, 6.95, 12.89], [0.0, 5.56, 14.28], [1.96, 8.34, 14.28], [0.0, 8.34, 14.28], [1.96, 6.95, 15.67], [1.96, 9.73, 15.67], [0.0, 8.34, 17.06], [1.96, 5.56, 17.06], [0.0, 5.56, 17.06], [1.96, 9.73, 18.45], [1.96, 6.95, 18.45], [0.0, 5.56, 19.84], [1.96, 8.34, 19.84], [0.0, 8.34, 19.84], [1.97, 6.88, 21.17], [1.97, 9.73, 21.24], [7.72, 8.44, 22.64], [1.93, 5.66, 22.61], [0.02, 5.42, 22.54], [2.29, 9.65, 23.92], [1.91, 6.93, 23.92], [7.78, 5.53, 25.53], [1.88, 8.35, 25.32], [0.01, 8.61, 25.28], [2.24, 9.65, 26.67], [5.91, 3.83, 7.33], [3.95, 10.51, 7.78], [5.91, 2.84, 8.96], [3.94, 2.86, 8.78], [5.9, 1.23, 9.94], [5.89, 4.08, 10.23], [3.97, 3.03, 11.65], [5.98, 0.15, 11.44], [3.92, 11.07, 11.58], [5.89, 4.17, 12.89], [5.89, 1.39, 12.89], [3.93, 0.0, 14.28], [5.89, 2.78, 14.28], [3.93, 2.78, 14.28], [5.89, 1.39, 15.67], [5.89, 4.17, 15.67], [3.93, 2.78, 17.06], [5.89, 0.0, 17.06], [3.93, 0.0, 17.06], [5.89, 4.17, 18.45], [5.89, 1.39, 18.45], [3.93, 0.0, 19.84], [5.89, 2.78, 19.84], [3.93, 2.78, 19.84], [5.99, 1.33, 21.26], [5.89, 4.08, 21.24], [3.88, 2.97, 22.56], [5.81, 0.05, 22.67], [3.95, 0.08, 22.56], [5.9, 4.1, 23.97], [5.94, 1.21, 24.19], [3.84, 0.01, 25.38], [5.84, 2.95, 25.35], [3.94, 2.6, 25.44], [5.95, 4.04, 26.78], [5.91, 9.39, 7.33], [3.95, 4.95, 7.78], [5.91, 8.39, 8.96], [3.94, 8.41, 8.78], [5.9, 6.78, 9.94], [5.89, 9.64, 10.23], [3.97, 8.59, 11.65], [5.98, 5.71, 11.44], [3.92, 5.51, 11.58], [5.89, 9.73, 12.89], [5.89, 6.95, 12.89], [3.93, 5.56, 14.28], [5.89, 8.34, 14.28], [3.93, 8.34, 14.28], [5.89, 6.95, 15.67], [5.89, 9.73, 15.67], [3.93, 8.34, 17.06], [5.89, 5.56, 17.06], [3.93, 5.56, 17.06], [5.89, 9.73, 18.45], [5.89, 6.95, 18.45], [3.93, 5.56, 19.84], [5.89, 8.34, 19.84], [3.93, 8.34, 19.84], [5.92, 6.88, 21.17], [5.93, 9.69, 21.27], [3.9, 8.41, 22.63], [5.84, 5.66, 22.63], [3.94, 5.49, 22.55], [5.67, 9.64, 24.01], [6.01, 6.91, 23.94], [3.88, 5.47, 25.97], [5.8, 8.33, 25.47], [3.94, 7.97, 25.56], [5.59, 9.45, 26.96], [2.3, 6.86, 46.4], [5.67, 6.68, 46.44], [0.43, 8.27, 46.18], [4.12, 7.9, 46.1], [5.55, 9.45, 45.85], [2.5, 9.48, 45.88], [6.04, 5.36, 44.47], [2.09, 5.3, 44.4], [5.97, 10.64, 44.28], [2.22, 10.69, 44.25], [0.18, 6.9, 44.41], [4.08, 4.13, 44.27], [4.1, 0.41, 44.25], [0.17, 10.04, 44.49], [4.09, 7.18, 44.29], [0.15, 3.79, 44.4], [5.74, 9.41, 42.76], [6.45, 1.17, 43.04], [1.72, 1.18, 43.03], [2.45, 9.43, 42.76], [4.12, 2.51, 42.72], [0.13, 7.97, 42.42], [4.08, 7.98, 42.41], [0.14, 2.64, 42.68], [2.45, 6.73, 42.17], [1.74, 3.94, 42.17], [6.42, 3.91, 42.15], [5.71, 6.73, 42.17], [2.12, 10.87, 40.64], [6.05, 10.87, 40.65], [2.12, 5.32, 40.64], [6.05, 5.31, 40.64], [4.09, 1.12, 40.64], [0.16, 9.51, 40.64], [0.16, 6.18, 40.64], [4.09, 4.45, 40.65], [0.16, 1.64, 40.64], [4.08, 8.99, 40.64], [1.77, 3.92, 39.1], [2.47, 6.71, 39.1], [5.7, 6.71, 39.1], [6.4, 3.92, 39.09], [0.16, 8.09, 38.77], [4.08, 2.54, 38.77], [0.15, 2.54, 38.77], [4.09, 8.09, 38.77], [6.4, 1.15, 38.45], [5.7, 9.47, 38.45], [2.47, 9.47, 38.45], [1.77, 1.16, 38.45], [6.05, 5.32, 36.9], [2.12, 5.31, 36.9], [6.05, 10.87, 36.9], [2.12, 10.87, 36.9], [0.16, 6.67, 36.9], [4.08, 3.96, 36.9], [4.08, 0.63, 36.9], [0.16, 10.0, 36.91], [4.09, 7.2, 36.9], [0.15, 3.43, 36.9], [5.7, 9.48, 35.35], [6.4, 1.15, 35.35], [1.77, 1.15, 35.35], [2.47, 9.48, 35.35], [4.08, 2.54, 35.03], [0.16, 8.09, 35.03], [4.08, 8.09, 35.03], [0.16, 2.54, 35.03], [2.47, 6.71, 34.71], [1.77, 3.92, 34.71], [6.4, 3.92, 34.71], [5.7, 6.71, 34.71], [2.12, 10.87, 33.16], [6.05, 10.87, 33.16], [2.12, 5.32, 33.16], [6.05, 5.31, 33.16], [4.09, 1.12, 33.16], [0.16, 9.51, 33.16], [0.16, 6.18, 33.16], [4.09, 4.45, 33.17], [0.16, 1.64, 33.16], [4.08, 8.99, 33.16], [1.66, 3.91, 31.64], [2.56, 6.74, 31.59], [5.59, 6.71, 31.63], [6.36, 3.87, 31.64], [0.24, 7.87, 31.37], [4.06, 2.63, 31.3], [0.09, 2.58, 31.18], [4.14, 8.1, 31.33], [6.16, 1.12, 30.81], [6.01, 9.52, 31.27], [2.39, 9.61, 31.23], [1.69, 1.14, 30.82], [6.0, 5.0, 29.11], [1.95, 4.99, 29.16], [5.81, 10.62, 29.63], [2.04, 10.67, 29.6], [7.83, 6.56, 29.42], [3.98, 3.96, 29.57], [3.9, 0.12, 29.09], [7.8, 10.41, 29.07], [3.9, 6.3, 28.13], [0.06, 3.52, 29.38], [4.81, 8.62, 29.4], [2.09, 8.57, 29.02], [0.01, 8.32, 27.83], [3.65, 8.26, 27.77], [1.7, 7.03, 26.68], [6.3, 6.9, 26.65]], "largest_force_eV_per_A": 0.053}, "notes_on_the_results": {"warnings": ["PbTiO₃'s bare levels, and so the dipole, are those of its partly filled plane, and may be far from a real surface's. So may the line-up, where the crystals hardly bond.", "In the slab of La₂Zr₂O₇, the elements' potentials have shifted from the bulk's by amounts that differ by 0.36 eV, and their mean places its edges.", "La₂Zr₂O₇'s bare levels, and so the dipole, are those of its partly filled plane, and may be far from a real surface's. So may the line-up, where the crystals hardly bond.", "The joined cell has rearranged, moving an atom of O in La₂Zr₂O₇ by 2.0 Å, and another search could end elsewhere.", "The crystals have begun to react or mix, and the values include that. These atoms have lost at least half of their shortest bonds to their own crystal, and are bonded to the other: 1 O of La₂Zr₂O₇ (from Zr to Pb) and 1 O of La₂Zr₂O₇ (from Zr to Ti).", "Alone, the slab of PbTiO₃ has rearranged, moving an atom of O by 2.4 Å. Its bare levels are that slab's, and the work is measured against it.", "Alone, the slab of La₂Zr₂O₇ has rearranged, moving an atom of O by 2.2 Å. Its bare levels are that slab's, and the work is measured against it.", "The method joins the film to the table's slab again only where under 0.5 J/m² of work is left, so this joined cell is the search's own, and may not be the lowest. A lower one would have a higher work, and could have another line-up and dipole.", "The comparison with measurements had each search's own bare slabs and joined cell, so it doesn't test a work that is found this way.", "The comparison with measurements had no search of the whole zone, and took every spin–orbit shift from r²SCAN, so it doesn't test how the edges of PbTiO₃ are found here."], "why_null": "Values of bare_ionisation_energy_eV, bare_electron_affinity_eV and interface_dipole_eV that aren't known to be sound are left out."}, "run_times": ["structure search with the learned potential PET-MAD and D3 (250 atoms): 1,130 s on 16 vCPUs (AMD EPYC).", "r²SCAN+rVV10 potentials and edges of a bulk crystal in our DFT code, 2 runs (5 to 22 atoms): 7 to 9 s each on 16 vCPUs (AMD EPYC).", "HSE06 band edges of a bulk crystal in our DFT code (5 atoms): 5 s on 16 vCPUs (AMD EPYC).", "HSE06 band edges of a bulk crystal in our DFT code (22 atoms): 13 s on 60 vCPUs (AMD EPYC).", "r²SCAN+rVV10 relaxation of a slab in our DFT code, 3 runs (110 to 250 atoms): 65 to 831 s each on 16 vCPUs (AMD EPYC, Intel Xeon).", "r²SCAN+rVV10 single point of a slab in our DFT code, 3 runs (110 to 250 atoms): 84 to 342 s each on 16 vCPUs (AMD EPYC).", "r²SCAN+rVV10 single point of the table's slab in our DFT code (140 atoms): 94 s on 16 vCPUs (Intel Xeon).", "HSE06 band edges of PbTiO₃, at listed points and over the zone, in our DFT code (5 atoms): 7 s on 16 vCPUs (AMD EPYC).", "HSE06 band edges of PbTiO₃ over the zone, without and with spin–orbit coupling, each started from r²SCAN, in our DFT code (5 atoms): 71 s on 16 vCPUs (Intel Xeon).", "HSE06 band edges of La₂Zr₂O₇, at listed points and over the zone, in our DFT code (22 atoms): 28 s on 16 vCPUs (AMD EPYC)."]}